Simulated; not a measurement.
{"series": "Ordered monolayers: R = 12,12,12-trifluorododecyl; bare TiN(100); 3.74 molecules per nm²", "what_changes": "the head", "about": "These values are gathered from the members' own records, and the series may have further members that aren't given here. A pair of members is compared in the methods that have both. The methods disagree on it if two put it in opposite orders, each by more than any stated margin, and it's otherwise too close to tell if one is within that margin. Signs are counted likewise. A percentage is null where the mean size is within the margin. Agreement between methods doesn't show that they're right.", "quantities": [{"quantity": "the energy of the equation, per molecule, in eV", "methods_and_checks": ["Plane-wave PAW DFT in VASP 6.6.1, at 0 K with no vibrations. rev-vdW-DF2 relaxed the structures, and r²SCAN+rVV10, optB88-vdW and BEEF-vdW are single points on those. These calculations missed our marks against measured monolayers, as their changes of work function are off by 69 to 87%, mostly too negative, and their energies are unchecked. A second, harder search of 55 random layers found a packing over 0.1 eV lower for 3 of them, by up to 0.3 eV (16%). It moved their changes of work function, which depend strongly on the packing, by about 0.14 eV (12%) on average, and by up to 1.6 eV."], "members": [{"member": "R–COOH → RCOO* + ½ H₂", "rev-vdW-DF2": -3.17, "r²SCAN+rVV10": -3.48, "optB88-vdW": -3.79, "BEEF-vdW": -2.83}, {"member": "R–PO(OH)₂ → RPO₃H* + ½ H₂", "rev-vdW-DF2": -3.93, "r²SCAN+rVV10": -4.33, "optB88-vdW": -4.58, "BEEF-vdW": -3.3}, {"member": "R–SH → RS* + ½ H₂", "rev-vdW-DF2": -2.06, "r²SCAN+rVV10": -2.33, "optB88-vdW": -2.59, "BEEF-vdW": -1.37}], "agreement": {"margin": 0.1, "all methods": {"on_each_member's_sign": {"agree": 3, "disagree": 0}, "on_each_pair's_order": {"agree": 3, "disagree": 0}}, "r²SCAN+rVV10 against rev-vdW-DF2": {"on_each_member's_sign": {"agree": 3, "disagree": 0}, "on_each_pair's_order": {"agree": 3, "disagree": 0}, "mean_difference": -0.327, "mean_absolute_difference_as_percent_of_the_mean_size": 10.7, "mean_absolute_difference_in_changes_between_members_as_percent_of_their_mean_size": 7.0}, "optB88-vdW against rev-vdW-DF2": {"on_each_member's_sign": {"agree": 3, "disagree": 0}, "on_each_pair's_order": {"agree": 3, "disagree": 0}, "mean_difference": -0.6, "mean_absolute_difference_as_percent_of_the_mean_size": 19.7, "mean_absolute_difference_in_changes_between_members_as_percent_of_their_mean_size": 6.4}, "BEEF-vdW against rev-vdW-DF2": {"on_each_member's_sign": {"agree": 3, "disagree": 0}, "on_each_pair's_order": {"agree": 3, "disagree": 0}, "mean_difference": 0.553, "mean_absolute_difference_as_percent_of_the_mean_size": 18.1, "mean_absolute_difference_in_changes_between_members_as_percent_of_their_mean_size": 18.7}}}, {"quantity": "the change of work function, in eV", "methods_and_checks": ["Plane-wave PAW DFT in VASP 6.6.1, at 0 K with no vibrations. rev-vdW-DF2 relaxed the structures, and r²SCAN+rVV10, optB88-vdW and BEEF-vdW are single points on those. These calculations missed our marks against measured monolayers, as their changes of work function are off by 69 to 87%, mostly too negative, and their energies are unchecked. A second, harder search of 55 random layers found a packing over 0.1 eV lower for 3 of them, by up to 0.3 eV (16%). It moved their changes of work function, which depend strongly on the packing, by about 0.14 eV (12%) on average, and by up to 1.6 eV."], "members": [{"member": "R–COOH → RCOO* + ½ H₂", "rev-vdW-DF2": 0.97, "r²SCAN+rVV10": 1.08, "optB88-vdW": 1.02, "BEEF-vdW": 1.11}, {"member": "R–PO(OH)₂ → RPO₃H* + ½ H₂", "rev-vdW-DF2": 1.21, "r²SCAN+rVV10": 1.36, "optB88-vdW": 1.27, "BEEF-vdW": 1.35}, {"member": "R–SH → RS* + ½ H₂", "rev-vdW-DF2": 2.22, "r²SCAN+rVV10": 2.43, "optB88-vdW": 2.27, "BEEF-vdW": 2.36}], "agreement": {"margin": 0.3, "all methods": {"on_each_member's_sign": {"agree": 3, "disagree": 0}, "on_each_pair's_order": {"agree": 2, "disagree": 0, "too_close_to_tell": 1}}, "r²SCAN+rVV10 against rev-vdW-DF2": {"on_each_member's_sign": {"agree": 3, "disagree": 0}, "on_each_pair's_order": {"agree": 2, "disagree": 0, "too_close_to_tell": 1}, "mean_difference": 0.157, "mean_absolute_difference_as_percent_of_the_mean_size": 10.7, "mean_absolute_difference_in_changes_between_members_as_percent_of_their_mean_size": 8.0}, "optB88-vdW against rev-vdW-DF2": {"on_each_member's_sign": {"agree": 3, "disagree": 0}, "on_each_pair's_order": {"agree": 2, "disagree": 0, "too_close_to_tell": 1}, "mean_difference": 0.0533, "mean_absolute_difference_as_percent_of_the_mean_size": 3.6, "mean_absolute_difference_in_changes_between_members_as_percent_of_their_mean_size": 0.8}, "BEEF-vdW against rev-vdW-DF2": {"on_each_member's_sign": {"agree": 3, "disagree": 0}, "on_each_pair's_order": {"agree": 2, "disagree": 0, "too_close_to_tell": 1}, "mean_difference": 0.14, "mean_absolute_difference_as_percent_of_the_mean_size": 9.5, "mean_absolute_difference_in_changes_between_members_as_percent_of_their_mean_size": 0.0}}}]}